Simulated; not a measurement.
{"property": "nucleation of a metal on a surface: a small cluster, flat against heaped", "metal": "Ag", "atoms": 2, "substrate": "bare θ-TaN(0001), ending in Ta", "series": ["Ag clusters on bare θ-TaN(0001), ending in Ta, by the number of atoms", "Clusters of 2 atoms on bare θ-TaN(0001), ending in Ta, by the metal", "Clusters of 2 Ag atoms, by the substrate"], "slab": "The slab was cut from the bulk crystal, with 7 atomic layers, and Ta outermost on both sides. The lowest 3 are held at the bulk's places. Its cell has 84 atoms. θ-TaN has the structure of WC, and isn't the usual hexagonal phase, ε. Barrier films are mostly cubic or amorphous.", "method": "Plane-wave PAW DFT, with a dipole correction, a 3×3 k-mesh and 0.15 eV of Gaussian smearing, from which the energies are extrapolated to none. PBEsol (cutoff 510 eV) chose the structures. r²SCAN+rVV10 (510 eV) and RPBE (510 eV) relaxed those again wherever they give a value, with no wider search. All are on r²SCAN+rVV10's lattice. In the DFT code each final energy had a search for lower electronic states with collinear spins, which doesn't try every magnetic order. There is no spin–orbit, zero-point or thermal term, and no vibrations were calculated. The free atom is in each method's lowest state, which needn't be the real atom's.", "search": "The learned potentials PET-MAD-S v1.6.0 and PET-OMat-S v1.0.0 (with D3) and a third one relaxed 350 random, grown and altered starts, and any that split or came within 4.3 Å of its periodic image was dropped. PBEsol at 450 eV on a 2×2 k-mesh shifted off Γ began to relax 12 of their low structures, and went on with 7, of which 2 had the full settings. A potential also chose some of the relaxations' steps, but every structure here ends on DFT's own forces (at most 0.06 eV/Å, or 0.08 in the other relaxed methods).", "definitions": "A cluster is heaped if an atom sits on top of others, or stands over 1.2 Å above one and clearly further from the slab, so an upright one counts. Any other is called flat, and can be tilted, puckered or even three-dimensional. Either may be a saddle. One under which a bond of the slab has parted counts apart, as reacted. Reactions, alloying and defects weren't searched for. But for their difference, the energies are of the lower of flat and heaped, and a positive binding is a gain.", "known_errors": "This method missed our own marks against measurements. In r²SCAN+rVV10, dimers' binding on metals had a median error of 47% (0.09 eV; always guessing the measured median gives 34%), too strong in 6 of 14, with the right sign in 10 of 11 changes over 0.1 eV. Lone atoms' binding, nearly all on metals, had a median error of 26% (0.53 eV; always guessing the measured median gives 15%), too strong in 21 of 26, with the right sign in 48 of 62 changes over 0.1 eV. Whether the flat cluster of six is the lower gave the observed wetting in 50 of 59 pairs, and wrongly said 'wets' in 9 and 'does not wet' in 0, while guessing that metals alone are wetted gets 50. No nitride, silica or passivated face was among these. A search of twice the effort from another seed, on 25 random pairs of this sort, ended over 0.1 eV lower for 8 of 129 structures and as much higher for 1 (by at most 1.2 eV, or 11% of that one's binding against free atoms). It found 6 forms that the first hadn't, and missed 3. With a denser mesh (and a metal one layer thicker) or a wider sheet, the binding per atom of 12 clusters of four against free atoms moved by at most 0.09 eV (2%). Heaped less flat moved by at most 0.11 eV (10% of its mean size), but for one case whose new search missed the lowest heap, by 2.0 eV.", "doubts": ["Some of these results are doubtful; see the notes after them."], "energies_eV": {"binding per atom, against lone adatoms": {"PBEsol": 0.02, "r²SCAN+rVV10": -0.01, "RPBE": -0.03}, "binding of the last atom, against a lone adatom": {"PBEsol": 0.04, "r²SCAN+rVV10": -0.02, "RPBE": -0.06}, "energy per atom over the bulk metal": {"PBEsol": -0.33, "r²SCAN+rVV10": -0.3, "RPBE": -0.54}, "binding per atom, against free atoms": {"PBEsol": 3.42, "r²SCAN+rVV10": 3.47, "RPBE": 2.56}}, "agreement_on_the_sign": {"binding per atom, against lone adatoms": "too close to tell, as a value is within 0.04 eV of zero"}, "forms_not_found": {"heaped": "Of the heaped structures that PBEsol followed, 4 became flat."}, "structures_in_PBEsol": {"surface_cell_ang": [[10.15, 0.0], [-5.07, 8.79]], "flat": {"shape": "a line", "raised_atoms": 0, "distances_between_neighbours_ang": [2.92], "each_atom's_nearest_in_the_slab_ang": ["Ta 2.76, Ta 2.77, Ta 2.79", "Ta 2.76, Ta 2.77, Ta 2.79"], "heights_over_the_clean_slab's_highest_atom_but_H_ang": [2.17, 2.17], "largest_move_of_a_slab_atom_but_H_ang": 0.04, "bader_charge_e": -0.74, "atoms'_Hirshfeld_moments_muB": [0.0, 0.0], "moment_of_the_cell_muB": 0.0, "work_function_eV": 4.29, "binding_within_the_cluster_lifted_off_and_frozen_eV": 1.61, "binding_of_that_frozen_cluster_to_the_slab_eV": 5.22, "distance_to_its_periodic_image_ang": 7.8, "atoms_from_its_middle_ang": ["Ag -1.26 -0.73 0.00", "Ag 1.26 0.73 0.00"], "nearest_slab_atoms_ang": ["Ta 0.44 -0.76 -2.17", "Ta 0.41 2.23 -2.17", "Ta -2.14 0.76 -2.17", "Ta -2.14 -2.24 -2.18", "Ta 3.01 0.73 -2.18"]}}, "lone_adatom": {"binding_against_the_free_atom_eV": {"PBEsol": 3.4, "r²SCAN+rVV10": 3.48, "RPBE": 2.59}, "in_PBEsol": {"each_atom's_nearest_in_the_slab_ang": ["Ta 2.76, Ta 2.76, Ta 2.77"], "heights_over_the_clean_slab's_highest_atom_but_H_ang": [2.16], "largest_move_of_a_slab_atom_but_H_ang": 0.04, "bader_charge_e": -0.36, "atoms'_Hirshfeld_moments_muB": [0.0], "moment_of_the_cell_muB": 0.0, "work_function_eV": 4.58}}, "free_atom's_unpaired_electrons": {"PBEsol": 1.0, "r²SCAN+rVV10": 1.0, "RPBE": 1.0}, "bulk_metal_cohesive_energy_eV": {"PBEsol": 3.09, "r²SCAN+rVV10": 3.17, "RPBE": 2.02}, "clean_slab_in_PBEsol": {"work_function_eV": 5.13}, "notes_on_the_results": {"doubts": ["The program questioned the state or energy of the clean slab in r²SCAN+rVV10 (lower_energy_magnetic_state, unconfirmed_state).", "The clean slab is magnetic in r²SCAN+rVV10, which may be an artefact, and the energies there include whatever of that magnetism the metal quenches."]}, "run_times": ["relaxations with a learned potential, and not DFT, 5 runs (85 to 86 atoms): 1 to 12 s each on one shared H100.", "search for a cluster's structures on the learned potential PET-MAD-S v1.6.0, 2 runs (85 to 86 atoms): 215 to 392 s each on 8 vCPUs (AMD EPYC).", "search for a cluster's structures on the learned potential PET-OMat-S v1.0.0, 2 runs (85 to 86 atoms): 90 to 186 s each on 8 vCPUs (AMD EPYC, Intel Xeon).", "PBEsol points of a first look at a cluster, in the DFT code, 5 runs (85 to 86 atoms): 71 to 124 s each on 8 vCPUs (AMD EPYC).", "PBEsol points of a first look at a cluster (first steps chosen on PET-MAD-S v1.6.0, corrected to them), in the DFT code, 4 runs (85 to 86 atoms): 89 to 205 s each on 8 vCPUs (AMD EPYC, Intel Xeon).", "PBEsol points of a first look at a cluster (first steps chosen on PET-OMat-S v1.0.0, corrected to them), in the DFT code, 7 runs (85 to 86 atoms): 89 to 127 s each on 8 vCPUs (AMD EPYC, Intel Xeon).", "PBEsol points that relax a cluster (first steps chosen on PET-OMat-S v1.0.0, corrected to them), in the DFT code, 4 runs (86 atoms): 264 to 1,302 s each on 8 vCPUs (AMD EPYC, Intel Xeon).", "PBEsol points that relax a cluster, with the search for lower states (first steps chosen on PET-OMat-S v1.0.0, corrected to them), in the DFT code (86 atoms): 1,707 s on 16 vCPUs (Intel Xeon).", "PBEsol points that relax a cluster, with the search for lower states, in the DFT code, 2 runs (85 to 86 atoms): 574 to 717 s each on 16 vCPUs (AMD EPYC).", "r²SCAN+rVV10 points that relax a cluster, with the search for lower states (first steps chosen on PET-OMat-S v1.0.0, corrected to them), in the DFT code (86 atoms): 1,880 s on 16 vCPUs (AMD EPYC).", "RPBE points that relax a cluster, with the search for lower states (first steps chosen on PET-OMat-S v1.0.0, corrected to them), in the DFT code (86 atoms): 2,206 s on 16 vCPUs (Intel Xeon).", "PBEsol single points of a cluster lifted off its slab, with the search for lower states, in the DFT code (2 atoms): 25 s on 8 vCPUs (Intel Xeon).", "r²SCAN+rVV10 relaxation of a clean slab (84 atoms): 3,767 s on 16 vCPUs (AMD EPYC).", "PBEsol relaxation of a clean slab, 2 runs (84 atoms): 87 to 429 s each on 16 vCPUs (AMD EPYC).", "test of whether clusters break a slab's bonds, on the learned potential PET-MAD-S v1.6.0 (88 atoms): 96 s on 4 vCPUs (AMD EPYC).", "test of whether clusters break a slab's bonds, on the learned potential PET-OMat-S v1.0.0 (88 atoms): 58 s on 4 vCPUs (AMD EPYC).", "drawing of a cluster's random starts, 14 runs (85 to 90 atoms): 2 to 3 s each on 4 vCPUs (AMD EPYC).", "PBEsol points that relax a cluster (first steps chosen on PET-MAD-S v1.6.0, corrected to them), in the DFT code (85 atoms): 517 s on 8 vCPUs (Intel Xeon).", "r²SCAN+rVV10 points that relax a cluster, with the search for lower states, in the DFT code (85 atoms): 3,469 s on 16 vCPUs (AMD EPYC).", "RPBE relaxation of a clean slab, 2 runs (84 atoms): 118 to 482 s each on 16 vCPUs (AMD EPYC).", "RPBE points that relax a cluster, with the search for lower states, in the DFT code (85 atoms): 604 s on 16 vCPUs (AMD EPYC).", "PBEsol single point of a clean slab, with the search for lower states, in the DFT code (84 atoms): 392 s on 16 vCPUs (AMD EPYC).", "PBEsol states of a free atom in the DFT code (1 atoms): 12 s on 8 vCPUs (AMD EPYC).", "PBEsol relaxation of a bulk metal in the DFT code (1 atoms): 8 s on 8 vCPUs (AMD EPYC).", "r²SCAN+rVV10 single point of a clean slab, with the search for lower states, in the DFT code (84 atoms): 2,877 s on 16 vCPUs (AMD EPYC).", "r²SCAN+rVV10 states of a free atom in the DFT code (1 atoms): 31 s on 8 vCPUs (AMD EPYC).", "r²SCAN+rVV10 relaxation of a bulk metal in the DFT code (1 atoms): 9 s on 8 vCPUs (AMD EPYC).", "RPBE single point of a clean slab, with the search for lower states, in the DFT code (84 atoms): 492 s on 16 vCPUs (AMD EPYC).", "RPBE states of a free atom in the DFT code (1 atoms): 11 s on 8 vCPUs (AMD EPYC).", "RPBE relaxation of a bulk metal in the DFT code (1 atoms): 8 s on 8 vCPUs (AMD EPYC)."]}